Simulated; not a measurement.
{"material": "P-3m1 NiTe₂(0001) on I4₁/amd TiO₂(101)", "family": "metals on semiconductors and insulators", "design": {"substrate": "TiO2 I4_1/amd", "film": "NiTe2", "fit": 1}, "method": "One abrupt interface between two stoichiometric slabs in vacuum, at 0 K, with the film strained to the substrate. Indices are on the axes of each space group's standard setting. Each crystal was relaxed beforehand in r²SCAN+rVV10 in VASP. The learned potential PET-MAD ranked its faces and endings, and with D3 chose the arrangement, and but for magnetic metals and some other magnets set the film's thinning and inner displacements and each slab's far face, which DFT holds as they are. r²SCAN+rVV10 in our DFT code (PAW, 480 eV, dipole correction) relaxed up to 6 Å on each side of the interface, and the same atoms of each slab alone, for up to three pairs of endings. The values are those of the pair with the highest work of separation less the cost of its two cuts, which is the potential's less what the bare slabs gain in DFT. Band edges are those of the unstrained bulk crystals in HSE06, plus any spin–orbit shift from r²SCAN in VASP, lined up by the atoms' potentials in each slab's middle, and followed to the interface along any field there.", "check_against_measurements": {"summary": "The barriers were compared with published measurements on 249 pairs, whatever face was measured and with a pair's two barriers related by its measured gap, and were 0.45 eV off for electrons and 0.53 for holes (root mean square), with the largest misses on wide gaps. Their differences between two substrates under one metal beat predicting none, though for electrons only narrowly without the gaps of over 5 eV, but those between two metals on one substrate didn't: they were 0.44 eV off against 0.38, though 70% of those measured at 0.2 eV or more had the right sign. The works were compared with those of 62 pairs, mostly from liquid drops on ceramics or glass and then raised by 28% (the median by which the solid metals' calculated surface energies exceed their liquids' measured surface tensions), and were 0.76 J/m² too high on average, most of all on nitrides, SiC and diamond, and their differences were worse than predicting none (1.04 against 0.54 J/m²). The dipole is unchecked. Where two metals' barriers were calculated to differ by 0.65 eV or more, the measured difference was typically a third of that, so a ranking of metals is the calculation's, and may not hold in real contacts. The 25 electron barriers that were calculated at 0.6 eV or less, with 1.5 eV or more for holes, were 0.5 eV too low on average. About a fifth of the library was added after this comparison: most of its magnets, ordered alloys and semimetals, every crystal of over 24 atoms, and those with Pr, Nd or a noble gas. Eleven electron barriers with those metals, seven of them Cr's, were then 0.77 eV off, or 0.43 without Cr on BN, which was 2.2 eV too low. Three more were stopped unfinished.", "properties": {"electron barrier": {"bar": "missed, with an error in a change of substrate of 0.63 eV, against a bar of 0.40 and 1.31 for predicting no change", "least_change_taken_as_resolved": "0.65 eV"}, "hole barrier": {"bar": "missed, with an error in a change of substrate of 0.80 eV, against a bar of 0.40 and 1.71 for predicting no change", "least_change_taken_as_resolved": "0.8 eV"}}, "failed": {"a barrier's change between two metals on one substrate": "an error of 0.44 eV, against a bar of 0.40 and 0.38 for predicting no change", "work of separation": "an error in a change of 1.04 J/m², against a bar of 0.45 and 0.54 for predicting no change"}}, "known_limit": "Against measurements of liquid metals on crystals with a gap, this method's works of separation did worse than predicting no change. They are those of ideal, clean faces, and can be many times the measured ones, above all on diamond, SiC and nitrides. Our DFT code often warns that a k-mesh, which is shifted off Γ, lacks the crystal's symmetry. For 107 bulk crystals with that warning, the HSE06 gaps were within 0.1 eV of VASP's. Its effect on the slabs is untested.", "warnings": ["Nothing tests how far the two crystals would react in time, or whether this interface could be grown. Other faces, endings or oxygen contents can give very different values."], "caution": "Some of these results are doubtful; see the notes after them.", "substrate": {"formula": "TiO2", "space_group": "I4_1/amd", "lattice_lengths_A": [3.785, 3.785, 9.516], "face": "(101)", "cells_in_the_ending": 1, "outer_planes_before_relaxing": "O, TiO at 0.8 Å, TiO at 1.5 Å, O at 2.3 Å", "on_the_relaxed_bare_face": "each element's outermost atom lies at a depth of 0.0 Å for O and 0.8 Å for Ti", "hse06_gap_eV": 3.59, "r2scan_rvv10_gap_without_spin_orbit_coupling_eV": 2.48, "spin_orbit_coupling_included": false, "bare_ionisation_energy_eV": 8.53, "bare_electron_affinity_eV": 4.94}, "film": {"formula": "NiTe2", "space_group": "P-3m1", "lattice_lengths_A": [3.849, 3.849, 5.288], "face": "(0001)", "cells_in_the_ending": 1, "outer_planes_before_relaxing": "Te, Ni at 1.3 Å, Te at 2.6 Å", "on_the_relaxed_bare_face": "each element's outermost atom lies at a depth of 0.0 Å for Te and 1.3 Å for Ni", "note": "The lattice lengths are the unstrained crystal's, and the bare levels the strained film's.", "bare_work_function_eV": 4.7}, "fit": "6 cells of NiTe₂(0001) on 4 of TiO₂(101), with [11-20] along [010], in 77.5 Å² and 198 atoms; the film is strained by +2.4% and −1.7% in the plane and −0.4% along its normal", "values": {"electron_barrier_eV": 0.26, "hole_barrier_eV": 3.33, "work_of_separation_J_per_m2": 0.32, "shortest_distance_across_A": 3.02, "interface_dipole_eV": -0.51}, "standard_errors": {"electron_barrier_eV": 0.2, "hole_barrier_eV": 0.2, "interface_dipole_eV": 0.2}, "definitions": {"electron_barrier_eV": "The substrate's conduction edge less the Fermi level.", "hole_barrier_eV": "The Fermi level less the substrate's valence edge.", "work_of_separation_J_per_m2": "The energy to part the interface into two relaxed slabs, with the film still strained.", "shortest_distance_across_A": "The shortest distance between an atom of the substrate and one of the film.", "interface_dipole_eV": "How far joining raises the film's levels against the substrate's, from where a common vacuum level puts them.", "standard_errors": "Rough allowances for tied endings, a field in a slab, charge in r²SCAN's bands or a semimetal's gap on the k-mesh. They aren't statistical, and leave out the method's own error."}, "search": ["the learned potential PET-MAD, with D3's dispersion, relaxed 32 placings, and has a work of separation of 0.33 J/m² for this one", "TiO₂ ends, before relaxing and in one cell of its face, in O, TiO at 0.8 Å, TiO at 1.5 Å, O at 2.3 Å", "NiTe₂ ends, before relaxing and in one cell of its face, in Te, Ni at 1.3 Å, Te at 2.6 Å"], "other_endings": [], "bonding": "shortest distance across 3.02 Å (Te–O, the film's atom first); contacts within 1.17 times their covalent radii and 0.7 Å of both atoms' shortest: none", "structure": {"cell_A": [[3.785, 0.0, 0.0], [0.0, 20.483, 0.0], [0.0, 0.0, 50.4]], "symbols": "O Ti O O Ti O O Ti O O Ti O O Ti O O Ti O O Ti O O Ti O O Ti O O Ti O O Ti O O Ti O O Ti O O Ti O O Ti O O Ti O O Ti O O Ti O O Ti O O Ti O O Ti O O Ti O O Ti O O Ti O O Ti O O Ti O O Ti O O Ti O O Ti O O Ti O O Ti O O Ti O O Ti O O Ti O O Ti O O Ti O O Ti O O Ti O O Ti O O Ti O O Ti O O Ti O O Ti O O Ti O O Ti O O Ti O O Ti O O Ti O Te Ni Te Te Ni Te Te Ni Te Te Ni Te Te Ni Te Te Ni Te Te Ni Te Te Ni Te Te Ni Te Te Ni Te Te Ni Te Te Ni Te Te Ni Te Te Ni Te Te Ni Te Te Ni Te Te Ni Te Te Ni Te", "substrate_atoms": 144, "positions_from_the_learned_potential_A": [[3.78, 0.95, 7.37], [3.78, 2.56, 8.22], [1.89, 3.06, 8.0], [3.78, 4.52, 8.77], [1.88, 4.89, 8.79], [3.78, 1.63, 9.73], [1.89, 4.5, 10.83], [0.0, 1.14, 11.63], [1.89, 1.54, 11.75], [3.79, 3.02, 12.31], [1.89, 3.39, 12.45], [3.79, 0.11, 13.19], [1.89, 3.05, 14.36], [1.89, 4.9, 15.09], [1.89, 0.14, 15.24], [3.79, 1.62, 15.82], [1.89, 1.99, 15.97], [1.89, 3.83, 16.7], [1.89, 1.65, 17.88], [1.89, 3.5, 18.61], [3.79, 3.86, 18.75], [3.79, 0.22, 19.34], [1.89, 0.59, 19.49], [1.89, 2.43, 20.22], [1.89, 0.25, 21.39], [1.89, 2.1, 22.13], [3.78, 2.44, 22.27], [1.89, 3.94, 22.83], [3.78, 4.34, 22.94], [1.89, 0.97, 23.76], [3.76, 3.85, 24.85], [1.89, 0.6, 25.74], [3.77, 0.97, 25.81], [1.87, 2.43, 26.54], [3.75, 2.92, 26.36], [3.75, 4.54, 27.21], [1.89, 6.07, 7.37], [1.89, 7.68, 8.22], [3.78, 8.18, 8.0], [1.89, 9.64, 8.77], [3.78, 10.01, 8.79], [1.89, 6.75, 9.73], [3.78, 9.62, 10.83], [1.9, 6.26, 11.63], [0.0, 6.66, 11.75], [1.89, 8.14, 12.31], [3.79, 8.51, 12.45], [1.89, 5.23, 13.19], [3.79, 8.17, 14.36], [3.79, 10.02, 15.09], [3.79, 5.26, 15.24], [1.89, 6.74, 15.82], [3.79, 7.11, 15.97], [3.79, 8.95, 16.7], [3.79, 6.77, 17.88], [3.79, 8.62, 18.61], [1.89, 8.99, 18.75], [1.89, 5.34, 19.34], [3.79, 5.71, 19.49], [3.79, 7.55, 20.22], [3.79, 5.38, 21.39], [3.79, 7.22, 22.13], [1.89, 7.57, 22.26], [0.0, 9.06, 22.83], [1.9, 9.45, 22.93], [3.77, 6.09, 23.76], [1.89, 8.96, 24.84], [3.75, 5.71, 25.76], [1.87, 6.09, 25.82], [3.76, 7.54, 26.59], [1.86, 8.04, 26.35], [1.85, 9.67, 27.2], [3.78, 11.19, 7.37], [3.78, 12.8, 8.22], [1.89, 13.3, 8.0], [3.78, 14.76, 8.77], [1.88, 15.13, 8.79], [3.78, 11.87, 9.73], [1.89, 14.74, 10.83], [0.0, 11.38, 11.63], [1.89, 11.78, 11.75], [3.79, 13.26, 12.31], [1.89, 13.63, 12.45], [3.79, 10.35, 13.19], [1.89, 13.29, 14.36], [1.89, 15.14, 15.09], [1.89, 10.38, 15.24], [3.79, 11.86, 15.82], [1.89, 12.23, 15.97], [1.89, 14.07, 16.7], [1.89, 11.9, 17.88], [1.89, 13.74, 18.61], [3.79, 14.11, 18.75], [3.79, 10.46, 19.34], [1.89, 10.83, 19.49], [1.89, 12.67, 20.22], [1.89, 10.5, 21.39], [1.89, 12.34, 22.13], [0.0, 12.69, 22.27], [1.9, 14.18, 22.83], [0.01, 14.58, 22.94], [1.9, 11.21, 23.76], [0.02, 14.09, 24.84], [1.9, 10.84, 25.74], [0.01, 11.21, 25.81], [1.92, 12.67, 26.54], [0.03, 13.16, 26.36], [0.04, 14.78, 27.21], [1.89, 16.31, 7.37], [1.89, 17.92, 8.22], [3.78, 18.42, 8.0], [1.89, 19.88, 8.77], [3.78, 20.26, 8.79], [1.89, 16.99, 9.73], [3.78, 19.86, 10.83], [1.9, 16.5, 11.63], [0.0, 16.9, 11.75], [1.89, 18.38, 12.31], [3.79, 18.75, 12.45], [1.89, 15.47, 13.19], [3.79, 18.42, 14.36], [3.79, 20.26, 15.09], [3.79, 15.51, 15.24], [1.89, 16.98, 15.82], [3.79, 17.35, 15.97], [3.79, 19.19, 16.7], [3.79, 17.02, 17.88], [3.79, 18.86, 18.61], [1.89, 19.23, 18.75], [1.89, 15.58, 19.34], [3.79, 15.95, 19.49], [3.79, 17.79, 20.22], [3.79, 15.62, 21.39], [3.79, 17.46, 22.13], [1.89, 17.81, 22.26], [0.0, 19.3, 22.83], [1.89, 19.7, 22.93], [0.01, 16.34, 23.76], [1.89, 19.2, 24.84], [0.03, 15.96, 25.76], [1.92, 16.33, 25.82], [0.03, 17.78, 26.58], [1.92, 18.29, 26.35], [1.94, 19.91, 27.2], [2.88, 13.29, 43.03], [0.99, 14.45, 41.71], [0.99, 12.21, 40.44], [2.89, 13.42, 37.72], [0.99, 14.58, 36.42], [0.99, 12.32, 35.13], [2.8, 13.53, 32.4], [0.9, 14.71, 31.13], [0.9, 12.47, 29.81], [0.99, 9.87, 43.03], [2.88, 11.04, 41.71], [2.88, 8.79, 40.44], [1.0, 10.01, 37.72], [2.89, 11.17, 36.42], [2.89, 8.91, 35.13], [0.95, 10.14, 32.43], [2.83, 11.28, 31.12], [2.98, 9.01, 29.91], [2.88, 6.46, 43.03], [0.99, 7.63, 41.71], [0.99, 5.38, 40.44], [2.89, 6.6, 37.72], [0.99, 7.75, 36.42], [0.99, 5.5, 35.13], [2.96, 6.68, 32.44], [1.08, 7.87, 31.22], [1.11, 5.68, 29.84], [0.99, 3.04, 43.03], [2.88, 4.21, 41.71], [2.88, 1.97, 40.44], [1.0, 3.18, 37.72], [2.89, 4.34, 36.42], [2.89, 2.08, 35.13], [1.08, 3.3, 32.38], [2.98, 4.47, 31.11], [2.98, 2.23, 29.79], [2.88, 20.11, 43.03], [0.99, 0.8, 41.71], [0.99, 19.04, 40.44], [2.89, 20.25, 37.72], [0.99, 0.93, 36.42], [0.99, 19.15, 35.13], [2.93, 20.39, 32.43], [1.06, 1.05, 31.11], [0.91, 19.24, 29.92], [0.99, 16.7, 43.03], [2.88, 17.87, 41.71], [2.88, 15.62, 40.44], [1.0, 16.84, 37.72], [2.89, 18.0, 36.42], [2.89, 15.74, 35.13], [0.92, 16.92, 32.45], [2.81, 18.11, 31.24], [2.78, 15.92, 29.86]], "relaxed_positions_A": [[3.78, 0.95, 7.37], [3.78, 2.56, 8.22], [1.89, 3.06, 8.0], [3.78, 4.52, 8.77], [1.88, 4.89, 8.79], [3.78, 1.63, 9.73], [1.89, 4.5, 10.83], [0.0, 1.14, 11.63], [1.89, 1.54, 11.75], [3.79, 3.02, 12.31], [1.89, 3.39, 12.45], [3.79, 0.11, 13.19], [1.89, 3.05, 14.36], [1.89, 4.9, 15.09], [1.89, 0.14, 15.24], [3.79, 1.62, 15.82], [1.89, 1.99, 15.97], [1.89, 3.83, 16.7], [1.89, 1.65, 17.88], [1.89, 3.5, 18.61], [3.79, 3.86, 18.75], [3.79, 0.22, 19.34], [1.89, 0.59, 19.49], [1.89, 2.43, 20.22], [1.89, 0.25, 21.39], [1.89, 2.1, 22.13], [3.78, 2.45, 22.26], [1.89, 3.94, 22.84], [3.78, 4.34, 22.96], [1.89, 0.98, 23.75], [3.77, 3.87, 24.86], [1.88, 0.63, 25.75], [3.77, 0.99, 25.81], [1.86, 2.45, 26.54], [3.76, 2.94, 26.4], [3.75, 4.57, 27.22], [1.89, 6.07, 7.37], [1.89, 7.68, 8.22], [3.78, 8.18, 8.0], [1.89, 9.64, 8.77], [3.78, 10.01, 8.79], [1.89, 6.75, 9.73], [3.78, 9.62, 10.83], [1.9, 6.26, 11.63], [0.0, 6.66, 11.75], [1.89, 8.14, 12.31], [3.79, 8.51, 12.45], [1.89, 5.23, 13.19], [3.79, 8.17, 14.36], [3.79, 10.02, 15.09], [3.79, 5.26, 15.24], [1.89, 6.74, 15.82], [3.79, 7.11, 15.97], [3.79, 8.95, 16.7], [3.79, 6.77, 17.88], [3.79, 8.62, 18.61], [1.89, 8.99, 18.75], [1.89, 5.34, 19.34], [3.79, 5.71, 19.49], [3.79, 7.55, 20.22], [3.79, 5.38, 21.39], [3.79, 7.22, 22.13], [1.89, 7.57, 22.25], [-0.0, 9.06, 22.83], [1.89, 9.46, 22.95], [3.77, 6.11, 23.75], [1.9, 8.98, 24.85], [3.75, 5.74, 25.76], [1.87, 6.12, 25.81], [3.76, 7.56, 26.58], [1.87, 8.07, 26.37], [1.86, 9.69, 27.2], [3.78, 11.19, 7.37], [3.78, 12.8, 8.22], [1.89, 13.3, 8.0], [3.78, 14.76, 8.77], [1.88, 15.13, 8.79], [3.78, 11.87, 9.73], [1.89, 14.74, 10.83], [0.0, 11.38, 11.63], [1.89, 11.78, 11.75], [3.79, 13.26, 12.31], [1.89, 13.63, 12.45], [3.79, 10.35, 13.19], [1.89, 13.29, 14.36], [1.89, 15.14, 15.09], [1.89, 10.38, 15.24], [3.79, 11.86, 15.82], [1.89, 12.23, 15.97], [1.89, 14.07, 16.7], [1.89, 11.9, 17.88], [1.89, 13.74, 18.61], [3.79, 14.11, 18.75], [3.79, 10.46, 19.34], [1.89, 10.83, 19.49], [1.89, 12.67, 20.22], [1.89, 10.5, 21.39], [1.89, 12.34, 22.13], [0.0, 12.69, 22.26], [1.9, 14.18, 22.84], [0.0, 14.58, 22.96], [1.9, 11.22, 23.75], [0.02, 14.11, 24.86], [1.91, 10.87, 25.75], [0.02, 11.23, 25.81], [1.92, 12.69, 26.54], [0.03, 13.18, 26.39], [0.04, 14.81, 27.21], [1.89, 16.31, 7.37], [1.89, 17.92, 8.22], [3.78, 18.42, 8.0], [1.89, 19.88, 8.77], [3.78, 20.26, 8.79], [1.89, 16.99, 9.73], [3.78, 19.86, 10.83], [1.9, 16.5, 11.63], [0.0, 16.9, 11.75], [1.89, 18.38, 12.31], [3.79, 18.75, 12.45], [1.89, 15.47, 13.19], [3.79, 18.42, 14.36], [3.79, 20.26, 15.09], [3.79, 15.51, 15.24], [1.89, 16.98, 15.82], [3.79, 17.35, 15.97], [3.79, 19.19, 16.7], [3.79, 17.02, 17.88], [3.79, 18.86, 18.61], [1.89, 19.23, 18.75], [1.89, 15.58, 19.34], [3.79, 15.95, 19.49], [3.79, 17.79, 20.22], [3.79, 15.62, 21.39], [3.79, 17.46, 22.13], [1.89, 17.81, 22.25], [0.0, 19.3, 22.83], [1.89, 19.7, 22.95], [0.01, 16.35, 23.75], [1.89, 19.22, 24.84], [0.03, 15.98, 25.76], [1.92, 16.36, 25.81], [0.03, 17.8, 26.58], [1.92, 18.31, 26.37], [1.93, 19.94, 27.2], [2.88, 13.22, 43.07], [0.99, 14.38, 41.75], [0.99, 12.14, 40.48], [2.89, 13.35, 37.76], [0.99, 14.51, 36.46], [0.99, 12.25, 35.16], [2.81, 13.55, 32.45], [0.91, 14.72, 31.17], [0.9, 12.47, 29.84], [0.99, 9.8, 43.07], [2.88, 10.97, 41.75], [2.88, 8.72, 40.48], [1.0, 9.94, 37.76], [2.89, 11.1, 36.46], [2.89, 8.84, 35.16], [0.95, 10.15, 32.47], [2.83, 11.3, 31.16], [2.95, 9.02, 29.95], [2.88, 6.39, 43.07], [0.99, 7.56, 41.75], [0.99, 5.31, 40.48], [2.89, 6.53, 37.76], [0.99, 7.68, 36.46], [0.99, 5.43, 35.16], [2.95, 6.69, 32.48], [1.06, 7.88, 31.25], [1.09, 5.67, 29.88], [0.99, 2.97, 43.07], [2.88, 4.14, 41.75], [2.88, 1.9, 40.48], [1.0, 3.11, 37.76], [2.89, 4.27, 36.46], [2.89, 2.01, 35.16], [1.08, 3.31, 32.44], [2.97, 4.48, 31.15], [2.99, 2.22, 29.82], [2.88, 20.04, 43.07], [0.99, 0.73, 41.75], [0.99, 18.96, 40.48], [2.89, 20.18, 37.76], [0.99, 0.86, 36.46], [0.99, 19.08, 35.16], [2.93, 20.4, 32.48], [1.06, 1.06, 31.16], [0.93, 19.25, 29.96], [0.99, 16.63, 43.07], [2.88, 17.8, 41.75], [2.88, 15.55, 40.48], [1.0, 16.77, 37.76], [2.89, 17.93, 36.46], [2.89, 15.67, 35.16], [0.94, 16.94, 32.5], [2.83, 18.12, 31.27], [2.79, 15.92, 29.9]], "largest_force_eV_per_A": 0.013}, "notes_on_the_results": {"warnings": ["The Fermi level has reached r²SCAN's own conduction band, whose carriers hold it back, so the barriers are less sure. The edges are read just behind the relaxed atoms."]}, "run_times": ["structure search with the learned potential PET-MAD and D3 (198 atoms): 318 s on 16 vCPUs (AMD EPYC).", "r²SCAN+rVV10 potentials and edges of a bulk crystal in our DFT code (6 atoms): 7 s on 16 vCPUs (Intel Xeon).", "HSE06 band edges of a bulk crystal in our DFT code (6 atoms): 8 s on 16 vCPUs (AMD EPYC).", "r²SCAN+rVV10 relaxation of a slab in our DFT code, 3 runs (54 to 198 atoms): 168 to 1,099 s each on 16 vCPUs (AMD EPYC, Intel Xeon).", "r²SCAN+rVV10 single point of a slab in our DFT code (198 atoms): 267 s on 60 vCPUs (Intel Xeon).", "r²SCAN+rVV10 single point of a slab in our DFT code, 2 runs (54 to 144 atoms): 123 to 231 s each on 16 vCPUs (Intel Xeon)."]}